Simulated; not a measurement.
{"formula": "CmNi2Pt3", "space_group": "P6/mmm", "property": "orbital make-up of the electronic states", "method": {"name": "r²SCAN, with Löwdin's projections of the states", "program": "our DFT code", "known_error": "In our tests on 61 crystals, our DFT code and VASP agreed within 0.05 eV on a centre and 1 point on a share nine times in ten, but another choice of orbitals often changes a share by 10 to 60% of itself, and typically moves a centre by 0.1 eV, or by 0.3 for an early metal's d and 0.7 for a metal's p."}, "notes": ["Our DFT code projects the states on free atoms' orbitals, made orthogonal by Löwdin's method, and our own script averages over energy, so counts and shares are approximate.", "A shell's centre is the mean energy of the middle 80% of its filled states, over all its element's atoms, and its marks are the means around their 10% and 90% points. Its count includes its share of the bonds, so a formally empty shell has one too.", "Energies are from the Fermi level, and states are counted down to −12 eV, or −17 for Cm 6d. A shell may have gaps between its marks, so its centre is a mean and needn't be a level. Weight in a distant band can pull a mark far out, and the centre too.", "In reality the 5f states of Cm are much changed by spin–orbit coupling and by correlation, which are left out, so their figures are only a rough guide.", "Densities of states are of both spins, and are converged to about 5%, except beside narrow peaks and in dips. Those at the Fermi level are averaged over about 0.1 eV, so beside a steep edge they take in its tail.", "The rest of the states lies in shells that aren't named, such as most elements' outer s, or in no orbital, as between the atoms. Most metals' empty p shells aren't projected on, so their neighbours' counts and shares take in part of that weight.", "The d shell of Cm is wide enough to take in part of the neighbours' states, so its weight in the filled states and at the Fermi level can be too high.", "These states are calculated without spin–orbit coupling, which would split Pt 5d.", "The remaining notes are on the crystal's structure and ground state.", "Nearly all the compounds of Cm from which the hull is built are copies of like elements' compounds, so a missing competing phase is likelier than usual.", "r²SCAN can choose the wrong magnetic order in a metal."], "caution": "The crystal's structure or ground state is in some doubt; see the notes after the results.", "structure": {"cell": {"a": 5.303, "c": 4.037}, "sites": [["Cm", "1a", 0, 0, 0], ["Ni", "2c", "1/3", "2/3", 0], ["Pt", "3g", 0.5, 0, 0.5]], "relaxed_in": "r²SCAN", "starting_structure": "a guess, made by putting other elements into another crystal's structure, with its cell estimated from like compounds, by learned potentials and a fit to DFT's volumes"}, "values": {"filled_shells": {"Cm 6d": {"electrons_per_atom": 2.2, "centre_eV": -3.35, "lower_mark_eV": -6.1, "upper_mark_eV": -0.9}, "Cm 5f": {"electrons_per_atom": 7.1, "centre_eV": -3.48, "lower_mark_eV": -3.9, "upper_mark_eV": -3.0}, "Ni 3d": {"electrons_per_atom": 8.8, "centre_eV": -1.58, "lower_mark_eV": -3.9, "upper_mark_eV": -0.6}, "Pt 5d": {"electrons_per_atom": 8.9, "centre_eV": -3.78, "lower_mark_eV": -5.9, "upper_mark_eV": -1.2}}, "states_at_the_fermi_level_per_eV_per_atom": 0.85, "mean_states_per_eV_per_atom_in_ranges_from_the_fermi_level": {"−1.5 to 0 eV": 1.65, "−0.3 to 0 eV": 0.78, "0 to 0.3 eV": 0.84, "0 to 1.5 eV": 0.52}, "shares_at_the_fermi_level_percent": {"Ni 3d": 42, "Pt 5d": 39, "Cm 6d": 6, "Cm 5f": 1, "the rest": 13}, "states_at_the_fermi_level_per_eV_per_atom_of_its_element": {"Cm 6d": 0.29, "Cm 5f": 0.059, "Ni 3d": 1.06, "Pt 5d": 0.66}}, "ground_state": {"method": "r²SCAN", "program": "our DFT code", "energy_above_hull_meV_per_atom": 9, "magnetic_order": "ferromagnetic", "kind_of_order_is_decided_in_this_method": false}, "notes_on_the_results": {"notes": ["Within 1.5 eV of the Fermi level the density of states, per eV and atom and averaged over about 0.1 eV, is highest (2.85) at −0.95 eV. It stays above half of that from −1.48 to −0.63 eV. Within 1.5 eV of the Fermi level it is lowest (0.27) at +0.75 eV.", "The remaining notes are on the crystal's structure and ground state.", "The magnetic order is undecided, since the lowest states are too close to rank with confidence."]}, "run_times": {"this_property": ["Our DFT code, r²SCAN single point with density of states, 2 runs (6 atoms, 3,136-point k-mesh for the density of states, spin-polarised): 25 s (1,872 k-points) and 34 s (576 k-points) on 16 vCPUs."]}}